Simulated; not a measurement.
{"series": "Reactions with CH3OH in the gas: protolysis, by its H–CH3O, at a precursor's EtCp", "what_changes": "the precursor, which may be a fragment of one or the product of its earlier exchanges, and may never have been made", "about": "These values are gathered from the members' own records, and the series may have further members that aren't given here. A pair of members is compared in the methods that have both. The methods disagree on it if two put it in opposite orders, each by more than any stated margin, and it's otherwise too close to tell if one is within that margin. Signs are counted likewise. A percentage is null where the mean size is within the margin. Agreement between methods doesn't show that they're right.", "quantities": [{"quantity": "the reaction's enthalpy at 298 K, in kJ/mol", "methods_and_checks": ["Single points in def2-TZVPD in PySCF, on ωB97X-D3(BJ) structures (or in a few cases ωB97X-V's) that the learned potential OrbMol-v2 proposed, with harmonic thermal terms. Each is one reaction of free molecules in the gas, which was listed by rule, and the pair may react faster in another way. Against measurements on small molecules, ωB97M-V missed three of our five marks. Its reaction enthalpies are off by 7 kJ/mol on average (8%) in 27 cases with no transition metal, which passed, and by 20 (24%) in 14 with one, which missed. Its 16 rates of abstraction are off threefold on average, which passed. Its 12 other rates are off twentyfold, and their changes between like cases by 106%, which missed. The worst are its only two of transition metals: Ti(NMe2)4 with NH3 is ten million times too slow, for no known reason, and Fe(CO)4 with H2, which changes spin, 20,000 times too fast. Its 20 activation energies are off by 7 kJ/mol (42%), which missed. In that order CCSD(T), which lacks that Ti case, is off by 6%, 16%, elevenfold, eightfold and 21%. Four more cases have no calculated rate. Nearly all the rates are of silanes and germanes, and none is of Mo, W, Ru, Rh or Ir, nor of an exchange between centres, a silylation, an addition to an oxo or a transfer of O."], "members": [{"member": "Co(EtCp)2 + CH3OH → Co(CH3O)(EtCp) + EtCpH (EtCp is ethylcyclopentadienyl, C7H9) (Co(CH3O)(EtCp) as a quartet)", "note": "Its own record has doubts.", "ωB97M-V": 93.3, "PW6B95-D3(BJ)": 104.9, "PBE0-D3(BJ)": 92.1, "r²SCAN-D4": 130.4}, {"member": "Ir(EtCp)(CO)2 + CH3OH → Ir(CH3O)(CO)2 + EtCpH (EtCp is ethylcyclopentadienyl, C7H9)", "note": "Its own record has doubts.", "ωB97M-V": 169.0, "PW6B95-D3(BJ)": 161.2, "PBE0-D3(BJ)": 159.2, "r²SCAN-D4": 135.6}, {"member": "Ir(EtCp)(chd) + CH3OH → Ir(CH3O)(chd) + EtCpH (EtCp is ethylcyclopentadienyl, C7H9) (chd is 1,3-cyclohexadiene, C6H8)", "note": "Its own record has doubts.", "ωB97M-V": 182.6, "PW6B95-D3(BJ)": 175.5, "PBE0-D3(BJ)": 174.8, "r²SCAN-D4": 149.7}, {"member": "Ir(EtCp)(cod) + CH3OH → Ir(CH3O)(cod) + EtCpH (EtCp is ethylcyclopentadienyl, C7H9) (cod is 1,5-cyclooctadiene, C8H12)", "note": "Its own record has doubts.", "ωB97M-V": 199.2, "PW6B95-D3(BJ)": 190.4, "PBE0-D3(BJ)": 190.8, "r²SCAN-D4": 168.7}, {"member": "MoH2(EtCp)2 + CH3OH → MoH2(CH3O)(EtCp) + EtCpH (EtCp is ethylcyclopentadienyl, C7H9)", "note": "Its own record has doubts.", "ωB97M-V": 145.2, "PW6B95-D3(BJ)": 150.2, "PBE0-D3(BJ)": 149.3, "r²SCAN-D4": 128.6}, {"member": "Ni(EtCp)2 + CH3OH → Ni(CH3O)(EtCp) + EtCpH (EtCp is ethylcyclopentadienyl, C7H9) (Ni(EtCp)2 as a triplet) (Ni(CH3O)(EtCp) as a triplet)", "ωB97M-V": 96.5, "PW6B95-D3(BJ)": 99.3, "PBE0-D3(BJ)": 93.3, "r²SCAN-D4": 93.3}, {"member": "Rh(EtCp)(CO)2 + CH3OH → Rh(CH3O)(CO)2 + EtCpH (EtCp is ethylcyclopentadienyl, C7H9)", "ωB97M-V": 157.2, "PW6B95-D3(BJ)": 158.0, "PBE0-D3(BJ)": 156.5, "r²SCAN-D4": 146.4}, {"member": "Rh(EtCp)(chd) + CH3OH → Rh(CH3O)(chd) + EtCpH (EtCp is ethylcyclopentadienyl, C7H9) (chd is 1,3-cyclohexadiene, C6H8)", "ωB97M-V": 182.3, "PW6B95-D3(BJ)": 177.5, "PBE0-D3(BJ)": 174.4, "r²SCAN-D4": 157.0}, {"member": "Rh(EtCp)(cod) + CH3OH → Rh(CH3O)(cod) + EtCpH (EtCp is ethylcyclopentadienyl, C7H9) (cod is 1,5-cyclooctadiene, C8H12)", "ωB97M-V": 165.9, "PW6B95-D3(BJ)": 162.6, "PBE0-D3(BJ)": 161.4, "r²SCAN-D4": 147.2}, {"member": "Ru(EtCp)(dmpd) + CH3OH → Ru(CH3O)(dmpd) + EtCpH (dmpd is 2,4-dimethylpentadienyl, C7H11) (EtCp is ethylcyclopentadienyl, C7H9)", "ωB97M-V": 218.4, "PW6B95-D3(BJ)": 212.0, "PBE0-D3(BJ)": 208.1, "r²SCAN-D4": 186.4}, {"member": "Ru(EtCp)2 + CH3OH → Ru(CH3O)(EtCp) + EtCpH (EtCp is ethylcyclopentadienyl, C7H9)", "ωB97M-V": 258.0, "PW6B95-D3(BJ)": 256.1, "PBE0-D3(BJ)": 255.1, "r²SCAN-D4": 234.5}], "agreement": {"margin": 4.0, "all methods": {"on_each_member's_sign": {"agree": 11, "disagree": 0}, "on_each_pair's_order": {"agree": 47, "disagree": 1, "too_close_to_tell": 7}}, "PW6B95-D3(BJ) against ωB97M-V": {"on_each_member's_sign": {"agree": 11, "disagree": 0}, "on_each_pair's_order": {"agree": 51, "disagree": 0, "too_close_to_tell": 4}, "mean_difference": -1.81, "mean_absolute_difference_as_percent_of_the_mean_size": 3.2, "mean_absolute_difference_in_changes_between_members_as_percent_of_their_mean_size": 13.0}, "PBE0-D3(BJ) against ωB97M-V": {"on_each_member's_sign": {"agree": 11, "disagree": 0}, "on_each_pair's_order": {"agree": 51, "disagree": 0, "too_close_to_tell": 4}, "mean_difference": -4.78, "mean_absolute_difference_as_percent_of_the_mean_size": 3.3, "mean_absolute_difference_in_changes_between_members_as_percent_of_their_mean_size": 9.4}, "r²SCAN-D4 against ωB97M-V": {"on_each_member's_sign": {"agree": 11, "disagree": 0}, "on_each_pair's_order": {"agree": 47, "disagree": 1, "too_close_to_tell": 7}, "mean_difference": -17.3, "mean_absolute_difference_as_percent_of_the_mean_size": 14.1, "mean_absolute_difference_in_changes_between_members_as_percent_of_their_mean_size": 37.0}}}, {"quantity": "the enthalpy of the fastest path's highest saddle over the free reactants at 298 K, in kJ/mol", "methods_and_checks": ["Single points in def2-TZVPD in PySCF, on ωB97X-D3(BJ) structures (or in a few cases ωB97X-V's) that the learned potential OrbMol-v2 proposed, with harmonic thermal terms. Each is one reaction of free molecules in the gas, which was listed by rule, and the pair may react faster in another way. Against measurements on small molecules, ωB97M-V missed three of our five marks. Its reaction enthalpies are off by 7 kJ/mol on average (8%) in 27 cases with no transition metal, which passed, and by 20 (24%) in 14 with one, which missed. Its 16 rates of abstraction are off threefold on average, which passed. Its 12 other rates are off twentyfold, and their changes between like cases by 106%, which missed. The worst are its only two of transition metals: Ti(NMe2)4 with NH3 is ten million times too slow, for no known reason, and Fe(CO)4 with H2, which changes spin, 20,000 times too fast. Its 20 activation energies are off by 7 kJ/mol (42%), which missed. In that order CCSD(T), which lacks that Ti case, is off by 6%, 16%, elevenfold, eightfold and 21%. Four more cases have no calculated rate. Nearly all the rates are of silanes and germanes, and none is of Mo, W, Ru, Rh or Ir, nor of an exchange between centres, a silylation, an addition to an oxo or a transfer of O."], "members": [{"member": "Co(EtCp)2 + CH3OH → Co(CH3O)(EtCp) + EtCpH (EtCp is ethylcyclopentadienyl, C7H9) (Co(CH3O)(EtCp) as a quartet)", "note": "Its own record has doubts.", "ωB97M-V": 64.2, "PW6B95-D3(BJ)": 76.7, "PBE0-D3(BJ)": 53.7, "r²SCAN-D4": 86.0}, {"member": "Ir(EtCp)(CO)2 + CH3OH → Ir(CH3O)(CO)2 + EtCpH (EtCp is ethylcyclopentadienyl, C7H9)", "note": "Its own record has doubts.", "ωB97M-V": 98.3, "PW6B95-D3(BJ)": 99.1, "PBE0-D3(BJ)": 83.5, "r²SCAN-D4": 59.6}, {"member": "Ir(EtCp)(chd) + CH3OH → Ir(CH3O)(chd) + EtCpH (EtCp is ethylcyclopentadienyl, C7H9) (chd is 1,3-cyclohexadiene, C6H8)", "note": "Its own record has doubts.", "ωB97M-V": 147.9, "PW6B95-D3(BJ)": 149.0, "PBE0-D3(BJ)": 131.3, "r²SCAN-D4": 105.0}, {"member": "Ir(EtCp)(cod) + CH3OH → Ir(CH3O)(cod) + EtCpH (EtCp is ethylcyclopentadienyl, C7H9) (cod is 1,5-cyclooctadiene, C8H12)", "note": "Its own record has doubts.", "ωB97M-V": 112.3, "PW6B95-D3(BJ)": 110.0, "PBE0-D3(BJ)": 98.6, "r²SCAN-D4": 70.3}, {"member": "MoH2(EtCp)2 + CH3OH → MoH2(CH3O)(EtCp) + EtCpH (EtCp is ethylcyclopentadienyl, C7H9)", "note": "Its own record has doubts.", "ωB97M-V": 164.8, "PW6B95-D3(BJ)": 162.7, "PBE0-D3(BJ)": 146.7, "r²SCAN-D4": 120.1}, {"member": "Ni(EtCp)2 + CH3OH → Ni(CH3O)(EtCp) + EtCpH (EtCp is ethylcyclopentadienyl, C7H9) (Ni(EtCp)2 as a triplet) (Ni(CH3O)(EtCp) as a triplet)", "ωB97M-V": 84.7, "PW6B95-D3(BJ)": 90.3, "PBE0-D3(BJ)": 75.0, "r²SCAN-D4": 67.9}, {"member": "Rh(EtCp)(CO)2 + CH3OH → Rh(CH3O)(CO)2 + EtCpH (EtCp is ethylcyclopentadienyl, C7H9)", "ωB97M-V": 102.2, "PW6B95-D3(BJ)": 105.9, "PBE0-D3(BJ)": 90.8, "r²SCAN-D4": 72.8}, {"member": "Rh(EtCp)(chd) + CH3OH → Rh(CH3O)(chd) + EtCpH (EtCp is ethylcyclopentadienyl, C7H9) (chd is 1,3-cyclohexadiene, C6H8)", "ωB97M-V": 131.5, "PW6B95-D3(BJ)": 135.5, "PBE0-D3(BJ)": 124.3, "r²SCAN-D4": 101.7}, {"member": "Rh(EtCp)(cod) + CH3OH → Rh(CH3O)(cod) + EtCpH (EtCp is ethylcyclopentadienyl, C7H9) (cod is 1,5-cyclooctadiene, C8H12)", "ωB97M-V": 109.1, "PW6B95-D3(BJ)": 109.2, "PBE0-D3(BJ)": 99.7, "r²SCAN-D4": 77.9}, {"member": "Ru(EtCp)(dmpd) + CH3OH → Ru(CH3O)(dmpd) + EtCpH (dmpd is 2,4-dimethylpentadienyl, C7H11) (EtCp is ethylcyclopentadienyl, C7H9)", "ωB97M-V": 167.6, "PW6B95-D3(BJ)": 166.0, "PBE0-D3(BJ)": 151.6, "r²SCAN-D4": 122.4}, {"member": "Ru(EtCp)2 + CH3OH → Ru(CH3O)(EtCp) + EtCpH (EtCp is ethylcyclopentadienyl, C7H9)", "ωB97M-V": 196.5, "PW6B95-D3(BJ)": 194.7, "PBE0-D3(BJ)": 185.4, "r²SCAN-D4": 158.4}], "agreement": {"margin": 4.0, "all methods": {"on_each_member's_sign": {"agree": 11, "disagree": 0}, "on_each_pair's_order": {"agree": 42, "disagree": 6, "too_close_to_tell": 7}}, "PW6B95-D3(BJ) against ωB97M-V": {"on_each_member's_sign": {"agree": 11, "disagree": 0}, "on_each_pair's_order": {"agree": 51, "disagree": 0, "too_close_to_tell": 4}, "mean_difference": 1.82, "mean_absolute_difference_as_percent_of_the_mean_size": 2.6, "mean_absolute_difference_in_changes_between_members_as_percent_of_their_mean_size": 10.2}, "PBE0-D3(BJ) against ωB97M-V": {"on_each_member's_sign": {"agree": 11, "disagree": 0}, "on_each_pair's_order": {"agree": 52, "disagree": 0, "too_close_to_tell": 3}, "mean_difference": -12.6, "mean_absolute_difference_as_percent_of_the_mean_size": 10.0, "mean_absolute_difference_in_changes_between_members_as_percent_of_their_mean_size": 8.7}, "r²SCAN-D4 against ωB97M-V": {"on_each_member's_sign": {"agree": 11, "disagree": 0}, "on_each_pair's_order": {"agree": 43, "disagree": 6, "too_close_to_tell": 6}, "mean_difference": -30.6, "mean_absolute_difference_as_percent_of_the_mean_size": 27.6, "mean_absolute_difference_in_changes_between_members_as_percent_of_their_mean_size": 39.7}}}]}